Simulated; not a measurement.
{"formula": "Cs3Al2P3", "space_group": "P2_1/m", "property": "effective masses", "method": {"name": "r²SCAN+rVV10 without spin–orbit coupling or phonons, as the bare bands' conductivity masses, averaged over each edge's carriers at 300 K", "program": "The DFT code and BoltzTraP2 26.3.1", "known_error": "In our tests against HSE06 with spin–orbit coupling, r²SCAN's mean masses were 8% off for the electrons of 12 semiconductors and 13% off for the holes of nine, which were mostly too light."}, "notes": ["A carrier's mass is the harmonic mean over directions.", "The distance to the next band is the least at one k-point, among the states within 0.1 eV of the edge.", "Coordinates of k are in the reciprocal axes of the conventional cell.", "The remaining notes are on the crystal's structure and ground state.", "The gap in r²SCAN+rVV10 is typically 20 to 30% too narrow, by our tests."], "structure": {"cell": {"a": 7.932, "b": 5.881, "c": 10.639, "beta": 109.47}, "sites": [["Cs", "2e", 0.0264, 0.25, 0.1463], ["Cs", "2e", 0.3486, 0.25, 0.9395], ["Cs", "2e", 0.9629, 0.25, 0.5954], ["Al", "4f", 0.4903, 0.5, 0.3512], ["P", "2e", 0.3338, 0.25, 0.4652], ["P", "2e", 0.6645, 0.25, 0.2726], ["P", "2e", 0.7025, 0.25, 0.8072]], "relaxed_in": "r²SCAN+rVV10", "starting_structure": "a guess, made by putting other elements into another crystal's structure, and relaxing or resizing it with learned potentials"}, "values": {"electron_mass_mₑ": 0.51, "electron_masses_by_direction_mₑ": {"normal to the ab plane": 0.41, "along b": 0.51, "along a": 0.66}, "electron_density_of_states_mass_mₑ": 0.5, "effective_density_of_conduction_states_at_300_K_per_cm3": 8.8e+18, "conduction_bottom_at": "zone-boundary point k = (0.5, 0, 0)", "distance_to_the_next_conduction_band_eV": 0.33, "hole_mass_mₑ": 1.5, "hole_masses_by_direction_mₑ": {"along b": 0.98, "at 3° from c": 1.2, "at 3° from the normal to the bc plane": 13}, "hole_density_of_states_mass_mₑ": 2.7, "effective_density_of_valence_states_at_300_K_per_cm3": 1.1e+20, "valence_top_at": "zone-boundary point k = (0.5, 0, 0)", "distance_to_the_next_valence_band_eV": 0.0}, "ground_state": {"method": "r²SCAN+rVV10", "program": "dft", "energy_above_hull_meV_per_atom": 0, "magnetic_order": "none"}, "run_times": {"this_property": ["r²SCAN+rVV10 single point with band energies, 6 runs (16 atoms, 24 k-points): from 9 s (bands at 39 k-points) to 20 s (bands at 320 k-points) on 16 vCPUs (AMD EPYC), summing to 89 s.", "r²SCAN+rVV10 single point with band energies (16 atoms, 24 k-points, bands at 1 k-point): 21 s on 4 vCPUs (Intel Xeon).", "BoltzTraP2, band interpolation and Boltzmann transport (16 atoms, 7 bands, 671 irreducible k-points): 20 s on 4 vCPUs (AMD EPYC).", "Together these used 26 vCPU-minutes."]}}